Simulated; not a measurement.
{"material": "Pnma CaSnO₃(001) on R3m BaTiO₃(11-20)", "family": "junctions of semiconductors and insulators", "design": {"substrate": "BaTiO3 R3m", "film": "CaSnO3", "fit": 1}, "method": "One abrupt interface between two stoichiometric slabs in vacuum, at 0 K, with the film strained to the substrate. Indices are on the axes of each space group's standard setting. Each crystal was relaxed beforehand in r²SCAN+rVV10 in VASP. The learned potential PET-MAD ranked its faces and endings, and with D3 chose the arrangement, and but for magnetic metals and some other magnets set the film's thinning and inner displacements and each slab's far face, which DFT holds as they are. r²SCAN+rVV10 in our DFT code (PAW, 480 eV, dipole correction) relaxed up to 6 Å on each side of the interface, and the same atoms of each slab alone, for up to three pairs of endings. The values are those of the pair with the highest work of separation less the cost of its two cuts, which is the potential's less what the bare slabs gain in DFT. Band edges are those of the unstrained bulk crystals in HSE06, plus any spin–orbit shift from r²SCAN in VASP, lined up by the atoms' potentials in each slab's middle, and followed to the interface along any field there.", "check_against_measurements": {"summary": "The valence offsets were compared with published measurements on 103 pairs, whatever face was measured, and the conduction offsets on 40, many of them derived from measured gaps. They were 0.91 and 0.93 eV off (root mean square). Half of the valence offsets were within 0.38 eV, but 19 missed by over 1 eV, and the worst by 3.9 eV. Sorted afterwards, those with a face that is said to be made neutral by a partly filled plane, or with a warning of a field, did no better than predicting no change, and those with a gap of over 6 eV were about 1.2 eV off. The work and the dipole are unchecked. About a fifth of the library was added after this comparison: most of its magnets, ordered alloys and semimetals, every crystal of over 24 atoms, and those with Pr, Nd or a noble gas.", "properties": {"valence offset": {"bar": "missed, with a mean error in a change of 0.92 eV, against a bar of 0.35 and 1.76 for predicting no change", "least_change_taken_as_resolved": "0.95 eV"}, "conduction offset": {"bar": "missed, with a mean error in a change of 0.70 eV, against a bar of 0.35 and 1.42 for predicting no change", "least_change_taken_as_resolved": "0.95 eV"}}}, "warnings": ["Nothing tests how far the two crystals would react in time, or whether this interface could be grown. Other faces, endings or oxygen contents can give very different values."], "caution": "Some of these results are doubtful; see the notes after them.", "substrate": {"formula": "BaTiO3", "space_group": "R3m", "lattice_lengths_A": [5.654, 5.654, 6.944], "face": "(11-20)", "cells_in_the_ending": 1, "outer_planes_before_relaxing": "O, BaTiO at 1.4 Å, O₂ at 2.8 Å (the cut goes through a plane of O₂, and leaves it partly filled, with O)", "on_the_relaxed_bare_face": "each element's outermost atom lies at a depth of 0.0 Å for O, 1.0 Å for Ba and 1.2 Å for Ti", "hse06_gap_eV": 3.67, "r2scan_rvv10_gap_without_spin_orbit_coupling_eV": 2.6, "spin_orbit_coupling_included": true, "bare_ionisation_energy_eV": 7.01, "bare_electron_affinity_eV": 3.35}, "film": {"formula": "CaSnO3", "space_group": "Pnma", "lattice_lengths_A": [5.683, 7.885, 5.51], "face": "(001)", "cells_in_the_ending": 1, "outer_planes_before_relaxing": "O₂, O at 0.5 Å, Ca₂Sn₂ at 1.1 Å, O at 1.7 Å", "on_the_relaxed_bare_face": "each element's outermost atom lies at a depth of 0.0 Å for O, 0.5 Å for Ca and 1.0 Å for Sn", "note": "The lattice lengths are the unstrained crystal's, and the bare levels the strained film's.", "hse06_gap_eV": 4.21, "r2scan_rvv10_gap_without_spin_orbit_coupling_eV": 3.25, "spin_orbit_coupling_included": true, "bare_ionisation_energy_eV": 7.58, "bare_electron_affinity_eV": 3.37}, "fit": "1 cell of CaSnO₃(001) on 2 of BaTiO₃(11-20), with [100] along [1-102], in 45.3 Å² and 140 atoms; the film is strained by +1.5% and −0.3% in the plane and −0.3% along its normal", "values": {"valence_offset_eV": -0.13, "conduction_offset_eV": 0.41, "work_of_separation_J_per_m2": 2.78, "shortest_distance_across_A": 2.04, "interface_dipole_eV": 0.43, "alignment": "between types I and II, as the two valence edges are nearly level"}, "standard_errors": {}, "definitions": {"valence_offset_eV": "The film's valence edge less the substrate's.", "conduction_offset_eV": "The film's conduction edge less the substrate's.", "work_of_separation_J_per_m2": "The energy to part the interface into two relaxed slabs, with the film still strained.", "shortest_distance_across_A": "The shortest distance between an atom of the substrate and one of the film.", "interface_dipole_eV": "How far joining raises the film's levels against the substrate's, from where a common vacuum level puts them."}, "search": ["the learned potential PET-MAD, with D3's dispersion, relaxed 32 placings, and has a work of separation of 2.83 J/m² for this one", "BaTiO₃ ends, before relaxing and in one cell of its face, in O, BaTiO at 1.4 Å, O₂ at 2.8 Å (the cut goes through a plane of O₂, and leaves it partly filled, with O)", "CaSnO₃ ends, before relaxing and in one cell of its face, in O₂, O at 0.5 Å, Ca₂Sn₂ at 1.1 Å, O at 1.7 Å"], "other_endings": [], "bonding": "shortest distance across 2.04 Å (O–Ti, the film's atom first); contacts within 1.17 times their covalent radii and 0.7 Å of both atoms' shortest: O–Ti 4.4 per nm² at 2.04–2.05 Å, Sn–O 4.4 per nm² at 2.08 Å, Ca–O 8.8 per nm² at 2.47–2.72 Å, O–Ba 4.4 per nm² at 2.59–3.26 Å", "structure": {"cell_A": [[0.015, 5.664, 0.0], [-8.003, 0.0, 0.0], [0.0, 0.0, 51.84]], "symbols": "O Ba Ti O O O Ba Ti O O O Ba Ti O O O Ba Ti O O O Ba Ti O O O Ba Ti O O O Ba Ti O O O Ba Ti O O O Ba Ti O O O Ba Ti O O O Ba Ti O O O Ba Ti O O O Ba Ti O O O Ba Ti O O O O O Ca Sn Sn Ca O O O O O O Ca Sn Sn Ca O O O O O O Ca Sn Sn Ca O O O O O O Ca Sn Sn Ca O O O O O O Ca Sn Sn Ca O O O O O O Ca Sn Sn Ca O O O O O O Ca Sn Sn Ca O O O", "substrate_atoms": 70, "positions_from_the_learned_potential_A": [[-2.03, 4.23, 6.77], [-0.0, 5.64, 7.8], [-2.0, 3.03, 8.02], [-0.04, 2.67, 7.94], [-2.03, 4.16, 9.44], [-2.04, 1.24, 9.28], [0.0, 2.82, 10.8], [-1.94, 0.08, 10.74], [-0.06, 5.61, 10.75], [-2.04, 1.34, 12.16], [-2.03, 4.17, 12.2], [0.01, 5.66, 13.59], [-1.95, 2.89, 13.59], [-0.06, 2.77, 13.59], [-2.03, 4.17, 14.99], [-2.04, 1.34, 15.03], [0.0, 2.83, 16.42], [-1.96, 0.05, 16.42], [-0.05, 5.6, 16.42], [-2.04, 1.34, 17.82], [-2.03, 4.17, 17.85], [0.01, 5.66, 19.25], [-1.95, 2.89, 19.25], [-0.06, 2.77, 19.25], [-2.04, 4.16, 20.63], [-2.05, 1.33, 20.69], [-8.0, 2.82, 22.08], [-1.95, 0.04, 22.07], [-0.06, 5.61, 22.04], [-2.01, 1.32, 23.49], [-1.99, 4.14, 23.48], [0.01, 5.64, 24.83], [-1.97, 2.88, 24.95], [-0.08, 2.75, 25.08], [-2.17, 4.26, 26.19], [-6.03, 4.23, 6.77], [-4.01, 5.64, 7.8], [-6.0, 3.03, 8.02], [-4.04, 2.67, 7.94], [-6.03, 4.16, 9.44], [-6.05, 1.24, 9.28], [-4.0, 2.82, 10.8], [-5.95, 0.08, 10.74], [-4.06, 5.61, 10.75], [-6.04, 1.34, 12.16], [-6.03, 4.17, 12.2], [-3.99, 5.66, 13.59], [-5.96, 2.89, 13.59], [-4.06, 2.77, 13.59], [-6.03, 4.17, 14.99], [-6.04, 1.34, 15.03], [-4.0, 2.83, 16.42], [-5.96, 0.05, 16.42], [-4.05, 5.6, 16.42], [-6.04, 1.34, 17.82], [-6.03, 4.17, 17.85], [-3.99, 5.66, 19.25], [-5.96, 2.89, 19.25], [-4.06, 2.77, 19.25], [-6.03, 4.16, 20.63], [-6.04, 1.33, 20.69], [-3.99, 2.83, 22.07], [-5.96, 0.04, 22.08], [-4.06, 5.6, 22.09], [-6.07, 1.32, 23.49], [-6.08, 4.15, 23.47], [-4.01, 0.04, 24.85], [-5.9, 2.88, 24.94], [-4.06, 2.82, 24.81], [-5.91, 4.26, 26.18], [-1.93, 3.78, 45.07], [-6.1, 3.78, 45.07], [-4.03, 0.28, 44.81], [-0.02, 2.71, 44.32], [-5.94, 5.49, 44.12], [-2.09, 5.49, 44.12], [-4.02, 2.68, 44.58], [-0.03, 0.32, 44.02], [-2.38, 1.65, 43.16], [-5.67, 1.65, 43.16], [-2.37, 4.62, 42.33], [-5.67, 4.62, 42.33], [-0.02, 3.06, 42.04], [-4.03, 0.29, 41.45], [-6.02, 2.8, 41.47], [-2.02, 2.8, 41.47], [-0.01, 5.36, 41.37], [-4.02, 2.58, 40.91], [-1.58, 1.13, 40.35], [-6.47, 1.13, 40.35], [-1.59, 3.92, 39.78], [-6.45, 3.92, 39.77], [-4.02, 5.41, 39.25], [-0.03, 2.49, 38.78], [-6.02, 5.62, 38.7], [-2.01, 5.62, 38.7], [-4.02, 3.09, 38.62], [-0.03, 0.17, 38.14], [-2.46, 1.65, 37.62], [-5.59, 1.65, 37.62], [-2.45, 4.49, 37.03], [-5.59, 4.49, 37.03], [-0.02, 3.0, 36.51], [-4.03, 0.25, 36.03], [-6.02, 2.79, 35.95], [-2.02, 2.79, 35.95], [-0.02, 5.32, 35.87], [-4.02, 2.58, 35.4], [-1.6, 1.09, 34.87], [-6.46, 1.09, 34.87], [-1.59, 3.92, 34.29], [-6.45, 3.92, 34.28], [-4.02, 5.41, 33.76], [-0.03, 2.49, 33.28], [-6.02, 5.62, 33.21], [-2.01, 5.62, 33.2], [-4.02, 3.09, 33.13], [-0.03, 0.17, 32.65], [-2.46, 1.65, 32.13], [-5.59, 1.65, 32.12], [-2.46, 4.48, 31.54], [-5.58, 4.49, 31.54], [-0.02, 2.98, 31.02], [-4.03, 0.26, 30.52], [-6.02, 2.79, 30.47], [-2.02, 2.78, 30.47], [-0.01, 5.33, 30.39], [-4.02, 2.59, 29.86], [-1.73, 1.02, 29.46], [-6.35, 1.05, 29.44], [-1.58, 3.87, 28.79], [-6.47, 3.89, 28.81], [-4.02, 5.36, 28.11], [0.01, 2.62, 27.57], [-6.04, 5.61, 27.78], [-2.0, 5.61, 27.78], [-4.0, 2.95, 27.54], [-0.03, 0.21, 27.41], [-2.28, 1.55, 26.47], [-5.81, 1.56, 26.47]], "relaxed_positions_A": [[-2.03, 4.23, 6.77], [-0.0, 5.64, 7.8], [-2.0, 3.03, 8.02], [-0.04, 2.67, 7.94], [-2.03, 4.16, 9.44], [-2.04, 1.24, 9.28], [0.0, 2.82, 10.8], [-1.94, 0.08, 10.74], [-0.06, 5.61, 10.75], [-2.04, 1.34, 12.16], [-2.03, 4.17, 12.2], [0.01, 5.66, 13.59], [-1.95, 2.89, 13.59], [-0.06, 2.77, 13.59], [-2.03, 4.17, 14.99], [-2.04, 1.34, 15.03], [0.0, 2.83, 16.42], [-1.96, 0.05, 16.42], [-0.05, 5.6, 16.42], [-2.04, 1.34, 17.82], [-2.03, 4.17, 17.85], [0.01, 5.66, 19.25], [-1.95, 2.89, 19.25], [-0.06, 2.77, 19.25], [-2.04, 4.17, 20.64], [-2.05, 1.33, 20.69], [-8.0, 2.82, 22.08], [-1.95, 0.04, 22.07], [-0.06, 5.61, 22.04], [-2.01, 1.33, 23.5], [-1.99, 4.15, 23.48], [0.01, 5.63, 24.83], [-1.97, 2.87, 24.94], [-0.08, 2.76, 25.07], [-2.16, 4.26, 26.19], [-6.03, 4.23, 6.77], [-4.01, 5.64, 7.8], [-6.0, 3.03, 8.02], [-4.04, 2.67, 7.94], [-6.03, 4.16, 9.44], [-6.05, 1.24, 9.28], [-4.0, 2.82, 10.8], [-5.95, 0.08, 10.74], [-4.06, 5.61, 10.75], [-6.04, 1.34, 12.16], [-6.03, 4.17, 12.2], [-3.99, 5.66, 13.59], [-5.96, 2.89, 13.59], [-4.06, 2.77, 13.59], [-6.03, 4.17, 14.99], [-6.04, 1.34, 15.03], [-4.0, 2.83, 16.42], [-5.96, 0.05, 16.42], [-4.05, 5.6, 16.42], [-6.04, 1.34, 17.82], [-6.03, 4.17, 17.85], [-3.99, 5.66, 19.25], [-5.96, 2.89, 19.25], [-4.06, 2.77, 19.25], [-6.03, 4.17, 20.64], [-6.04, 1.33, 20.69], [-3.99, 2.83, 22.07], [-5.96, 0.04, 22.08], [-4.06, 5.61, 22.09], [-6.07, 1.33, 23.5], [-6.08, 4.16, 23.47], [-4.01, 0.03, 24.86], [-5.91, 2.87, 24.92], [-4.06, 2.82, 24.81], [-5.92, 4.26, 26.19], [-1.93, 3.77, 45.06], [-6.1, 3.77, 45.06], [-4.03, 0.27, 44.8], [-0.02, 2.71, 44.31], [-5.94, 5.48, 44.12], [-2.09, 5.48, 44.12], [-4.02, 2.67, 44.57], [-0.03, 0.31, 44.02], [-2.38, 1.64, 43.16], [-5.67, 1.64, 43.16], [-2.37, 4.61, 42.32], [-5.67, 4.61, 42.32], [-0.02, 3.05, 42.03], [-4.03, 0.28, 41.45], [-6.02, 2.8, 41.46], [-2.02, 2.8, 41.46], [-0.01, 5.35, 41.36], [-4.02, 2.57, 40.9], [-1.58, 1.12, 40.34], [-6.47, 1.12, 40.34], [-1.59, 3.92, 39.77], [-6.45, 3.92, 39.77], [-4.01, 5.4, 39.24], [-0.03, 2.48, 38.77], [-6.02, 5.61, 38.69], [-2.01, 5.61, 38.69], [-4.02, 3.08, 38.61], [-0.03, 0.16, 38.13], [-2.46, 1.65, 37.61], [-5.59, 1.65, 37.61], [-2.45, 4.48, 37.02], [-5.59, 4.48, 37.02], [-0.02, 2.99, 36.5], [-4.03, 0.25, 36.02], [-6.02, 2.78, 35.94], [-2.02, 2.78, 35.95], [-0.02, 5.32, 35.86], [-4.02, 2.57, 35.39], [-1.6, 1.08, 34.86], [-6.46, 1.09, 34.86], [-1.59, 3.92, 34.28], [-6.45, 3.92, 34.28], [-4.01, 5.4, 33.75], [-0.03, 2.48, 33.28], [-6.02, 5.61, 33.2], [-2.01, 5.61, 33.2], [-4.02, 3.08, 33.12], [-0.03, 0.16, 32.64], [-2.46, 1.65, 32.12], [-5.59, 1.65, 32.12], [-2.46, 4.47, 31.54], [-5.58, 4.47, 31.54], [-0.02, 2.97, 31.01], [-4.03, 0.26, 30.52], [-6.02, 2.78, 30.46], [-2.02, 2.78, 30.46], [-0.01, 5.31, 30.37], [-4.02, 2.59, 29.85], [-1.74, 1.01, 29.46], [-6.34, 1.03, 29.45], [-1.57, 3.87, 28.8], [-6.47, 3.89, 28.81], [-4.02, 5.36, 28.1], [0.01, 2.63, 27.54], [-6.04, 5.61, 27.77], [-2.0, 5.61, 27.77], [-4.0, 2.95, 27.53], [-0.03, 0.21, 27.41], [-2.28, 1.55, 26.47], [-5.81, 1.55, 26.47]], "largest_force_eV_per_A": 0.042}, "notes_on_the_results": {"warnings": ["BaTiO₃'s bare levels, and so the dipole, are those of its partly filled plane, and may be far from a real surface's. So may the line-up, where the crystals hardly bond."]}, "run_times": ["structure search with the learned potential PET-MAD and D3 (140 atoms): 334 s on 16 vCPUs (AMD EPYC).", "r²SCAN+rVV10 potentials and edges of a bulk crystal in our DFT code, 2 runs (5 to 20 atoms): 6 to 8 s each on 16 vCPUs (AMD EPYC, Intel Xeon).", "HSE06 band edges of a bulk crystal in our DFT code (5 atoms): 6 s on 16 vCPUs (AMD EPYC).", "HSE06 band edges of a bulk crystal in our DFT code (20 atoms): 8 s on 60 vCPUs (AMD EPYC).", "r²SCAN+rVV10 relaxation of a slab in our DFT code, 3 runs (70 to 140 atoms): 36 to 333 s each on 16 vCPUs (AMD EPYC).", "r²SCAN+rVV10 single point of a slab in our DFT code, 3 runs (70 to 140 atoms): 43 to 215 s each on 16 vCPUs (AMD EPYC)."]}